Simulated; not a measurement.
{"reaction": "Sn(CH3)3Cl + Al(CH3)3 → Sn(CH3)4 + Al(CH3)2Cl", "what": "Exchange of ligands in the gas: Cl on Sn changes places with CH3 on the Al of Al(CH3)3.", "about": "One reaction of two uncharged molecules in the gas. The first is a precursor for atomic layer or chemical vapour deposition, a fragment of one or the product of its earlier exchanges, and the other a co-reactant, etchant, by-product or radical that it may meet. Such reactions run where doses overlap, and are only analogues of those on a surface. The reaction was listed by rule, so the same pair may react faster in another way, and its molecules may never have been made. Each is taken as a monomer, though some, such as BH3 and many of Al's, dimerise. Formulas show which atoms are joined, and no multiple bonds.", "method": {"program": "PySCF 2.15.1, in Gaussian basis sets with density fitting. Elements beyond Kr have scalar-relativistic core potentials, and lighter ones no relativity.", "search": "The learned potential OrbMol-v2 searched each molecule's shapes, conformers and spins. It sought the path from random guesses with the bonds half made, and by drawing the free molecules together, and followed each saddle down on both sides. Isomers of one complex are taken to interconvert freely.", "structures": "The lowest few forms of each molecule and the lowest path's saddles were relaxed in ωB97X-D3(BJ), in def2-TZVP with def2-SVP on C and H. So were that path's intermediates, and the reactants' complex and the deepest one where the potential binds them by over 34 kJ/mol, in one whole spin. That functional also gave the harmonic vibrations (by finite differences), the dipoles, the Mayer bond orders and the Hirshfeld charges, whose free atoms are spherical, spin-restricted Hartree–Fock ones.", "energies": "Single points on those structures in def2-TZVPD, with no counterpoise correction. ωB97M-V is the main method, and each molecule has the spin that is lowest in it. Open shells are unrestricted, and so is a singlet saddle, pair's complex or molecule with a partly filled d shell, where ωB97X-D3(BJ) finds that lower. Those states were tested for stability only in that functional, from which the others start. The d⁰ molecules of Cr, Ru and Os were tested too, unless a doubt says otherwise, but are taken as open shells only where all four functionals prefer that by 8 kJ/mol or more, since exact exchange favours it. Other singlet molecules are restricted and untested. r²SCAN has no exact exchange, and usually puts barriers too low. Spin–orbit coupling is left out, but for the levels of free O, OH and halogen atoms, which are from separate first-order PBE0 runs in our DFT code.", "CCSD(T)": "On restricted Hartree–Fock orbitals with a frozen core, in def2-TZVPP, plus MP2's change on going to def2-QZVPP. It isn't extrapolated to a complete basis. Transition metals' outer s and p shells, and the d shells of Ga to Br and In to I, are correlated in these valence bases with no counterpoise correction, which overbinds their saddles and complexes (by up to 26 kJ/mol, or 39%, in a few tests in MP2).", "thermal_terms": "Ideal gases at 1 bar, of rigid rotors with unscaled harmonic vibrations, each in one conformer. The entropy of modes under about 100 cm⁻¹ is damped by Grimme's formula. All the methods share these terms.", "rates": "Transition-state theory from the free reactants over each saddle, with Eckart's tunnelling. That is in series with their meeting, as hard spheres 5 Å across, and with the products' parting, by detailed balance with such a meeting (or for a single product, with its falling apart at kT/h). They're forward rates, in the limit of high pressure, with any complex in a steady state. An error of 10 kJ/mol changes one eightfold at 300 °C. The shared entropies' error can be tenfold too, and isn't in the spread."}, "known_errors": ["Against measurements on small molecules, ωB97M-V missed three of our five marks. Its reaction enthalpies are off by 7 kJ/mol on average (8%) in 27 cases with no transition metal, which passed, and by 20 (24%) in 14 with one, which missed. Its 16 rates of abstraction are off threefold on average, which passed. Its 12 other rates are off twentyfold, and their changes between like cases by 106%, which missed. The worst are its only two of transition metals: Ti(NMe2)4 with NH3 is ten million times too slow, for no known reason, and Fe(CO)4 with H2, which changes spin, 20,000 times too fast. Its 20 activation energies are off by 7 kJ/mol (42%), which missed. In that order CCSD(T), which lacks that Ti case, is off by 6%, 16%, elevenfold, eightfold and 21%. Four more cases have no calculated rate. Nearly all the rates are of silanes and germanes, and none is of Mo, W, Ru, Rh or Ir, nor of an exchange between centres, a silylation, an addition to an oxo or a transfer of O.", "In 47 random cases with a rate, most of them small, a separate search from other random starts gave one over ten times higher in 1 (2%), by 300,000 times, and over ten times lower in 2.", "DFT refines only the potential's lowest saddle for a stage, unless that fails. "], "molecules": {"Sn(CH3)3Cl": {"spin": "singlet", "reacting_bonds": ["Sn–Cl 2.35 Å, order 0.91"], "charges_e": ["Sn +0.54"], "dipole_D": 3.43, "symmetry_number": 3}, "Al(CH3)3": {"spin": "singlet", "reacting_bonds": ["Al–C 1.96 Å, order 1.05"], "dipole_D": 0.01, "symmetry_number": 6}, "Sn(CH3)4": {"spin": "singlet", "reacting_bonds": ["Sn–C 2.14 Å, order 1.02"], "charges_e": ["Sn +0.52"], "dipole_D": 0.0, "symmetry_number": 12}, "Al(CH3)2Cl": {"spin": "singlet", "reacting_bonds": ["Al–Cl 2.11 Å, order 1.14"], "charges_e": ["Al +0.58"], "dipole_D": 2.18, "symmetry_number": 2}}, "reaction_enthalpy_at_298_K_kJ_mol": {"ωB97M-V": -43.8, "PW6B95-D3(BJ)": -41.9, "PBE0-D3(BJ)": -42.4, "r²SCAN-D4": -42.2, "CCSD(T)": -49.3, "range": "7.4 kJ/mol, 17% of their mean size", "signs": "agree"}, "of_which_zero_point_kJ_mol": 2.8, "reaction_entropy_at_298_K_J_mol_K": -7.4, "ωB97M-V_reaction_free_energy_at_1_bar_kJ_mol": {"100 °C": -41.3, "200 °C": -41.0, "300 °C": -40.6, "400 °C": -40.3}, "paths": [{"whole_spin": "singlet", "tries": 128, "path": "The lowest found. A lower one may exist.", "stages": [{"imaginary_mode_cm-1": "141i", "enthalpy_over_the_free_reactants_at_298_K_kJ_mol": {"ωB97M-V": 9.9, "PW6B95-D3(BJ)": 2.3, "PBE0-D3(BJ)": 7.1, "r²SCAN-D4": 4.0, "range": "7.6 kJ/mol, of values near zero", "signs": "agree"}, "of_which_zero_point_kJ_mol": 8.3, "entropy_at_298_K_J_mol_K": -194.1, "parting": ["Sn–Cl 2.67 Å, order 0.45", "Al–C 2.05 Å, order 0.75"], "forming": ["Sn–C 2.68 Å, order 0.34", "Al–Cl 2.27 Å, order 0.66"], "charge_on_the_first_reactants_atoms_e": 0.14, "structure_Å": "Sn 0.00 0.00 0.00; C -1.36 -0.26 1.61; H -0.90 -0.89 2.38; H -1.63 0.71 2.04; H -2.27 -0.76 1.24; C 1.71 -1.26 0.13; H 2.48 -0.77 0.75; H 2.12 -1.46 -0.86; H 1.42 -2.22 0.59; C 0.74 1.99 -0.20; H -0.02 2.72 0.13; H 1.63 2.09 0.44; H 1.02 2.20 -1.24; Cl -1.02 -2.03 -1.40; Al -1.05 -0.26 -2.82; C 0.84 0.10 -3.27; H 1.58 0.16 -2.46; H 1.19 -0.68 -3.97; H 0.90 1.06 -3.82; C -1.91 1.09 -1.54; H -2.93 0.81 -1.87; H -1.65 2.06 -2.00; H -2.04 1.30 -0.47; C -2.29 -0.58 -4.30; H -2.46 0.34 -4.89; H -1.89 -1.34 -5.00; H -3.27 -0.93 -3.95"}], "lowest_complexes_found": [{"what": "the reactants' complex", "enthalpy_over_the_free_reactants_at_298_K_kJ_mol": {"ωB97M-V": -49.1, "PW6B95-D3(BJ)": -50.9, "PBE0-D3(BJ)": -49.8, "r²SCAN-D4": -48.8, "range": "2.1 kJ/mol, 4% of their mean size", "signs": "agree"}, "entropy_at_298_K_J_mol_K": -153.3, "parting": ["Sn–Cl 2.40 Å, order 0.72", "Al–C 1.98 Å, order 1.00"], "forming": ["Sn–C 3.78 Å, order 0.00", "Al–Cl 2.49 Å, order 0.36"], "charge_on_the_first_reactants_atoms_e": 0.27}]}], "rates": {"°C": [100, 200, 300, 400], "log10_rate_constant_cm3_per_molecule_and_s": {"ωB97M-V": [-17.9, -17.3, -16.9, -16.5], "PW6B95-D3(BJ)": [-16.8, -16.5, -16.2, -16.0], "PBE0-D3(BJ)": [-17.5, -17.0, -16.6, -16.3], "r²SCAN-D4": [-17.0, -16.6, -16.3, -16.1], "range": [1.1, 0.8, 0.7, 0.5]}, "ωB97M-V_log10_chance_per_collision": [-8.3, -7.8, -7.5, -7.2], "ωB97M-V_limited_at_300_°C_by": "a saddle", "ωB97M-V_tunnelling_factor_at_the_highest_saddle": [1.0, 1.0, 1.0, 1.0]}, "run_times": ["search over shapes, conformers and spins, with the learned potential OrbMol-v2, 4 runs (10 to 17 atoms): 21 to 50 s each on 4 vCPUs (AMD EPYC, Intel Xeon).", "ωB97X-D3(BJ) relaxations and vibrations, and single points in four functionals, in PySCF, 2 runs (14 to 17 atoms): 304 to 384 s each on 8 vCPUs (AMD EPYC, Intel Xeon).", "ωB97X-D3(BJ) relaxations and vibrations, and single points in four functionals, in PySCF, 2 runs (10 to 13 atoms): 141 to 320 s each on 4 vCPUs (AMD EPYC).", "search for a reaction's path, with the learned potential OrbMol-v2, 2 runs (27 atoms): 783 to 1,265 s each on 16 vCPUs (AMD EPYC, Intel Xeon).", "ωB97X-D3(BJ) saddle search and vibrations, and single points in four functionals, in PySCF (27 atoms): 3,410 s on 8 vCPUs (AMD EPYC).", "ωB97X-D3(BJ) relaxation of a complex, its vibrations, and single points in four functionals, in PySCF (27 atoms): 5,438 s on 8 vCPUs (AMD EPYC).", "CCSD(T) in a triple-zeta basis, and MP2 in that and a quadruple-zeta one, in PySCF, 2 runs (14 to 17 atoms): 657 to 1,463 s each on 16 vCPUs (AMD EPYC).", "CCSD(T) in a triple-zeta basis, and MP2 in that and a quadruple-zeta one, in PySCF, 2 runs (10 to 13 atoms): 167 to 398 s each on 8 vCPUs (AMD EPYC)."]}